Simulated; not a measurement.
{"formula": "MgIrCl6", "space_group": "C2", "property": "orbital make-up of the electronic states", "method": {"name": "r²SCAN+rVV10, with Löwdin's projections of the states", "program": "our DFT code", "known_error": "In our tests on 61 crystals, our DFT code and VASP agreed within 0.05 eV on a centre and 1 point on a share nine times in ten, but another choice of orbitals often changes a share by 10 to 60% of itself, and typically moves a centre by 0.1 eV, or by 0.3 for an early metal's d and 0.7 for a metal's p."}, "notes": ["Our DFT code projects the states on free atoms' orbitals, made orthogonal by Löwdin's method, and our own script averages over energy, so counts and shares are approximate.", "A shell's centre is the mean energy of the middle 80% of its filled states, over all its element's atoms, and its marks are the means around their 10% and 90% points. Its count includes its share of the bonds, so a formally empty shell has one too.", "Energies are from the Fermi level, and states are counted down to −12 eV, or −17 for Cl 3p. A shell may have gaps between its marks, so its centre is a mean and needn't be a level. Weight in a distant band can pull a mark far out, and the centre too.", "Densities of states are of both spins, and are converged to about 5%, except beside narrow peaks and in dips. Those at the Fermi level are averaged over about 0.1 eV, so beside a steep edge they take in its tail.", "The rest of the states lies in shells that aren't named, such as most elements' outer s, or in no orbital, as between the atoms. Most metals' empty p shells aren't projected on, so their neighbours' counts and shares take in part of that weight.", "These states are calculated without spin–orbit coupling, which would split Ir 5d.", "The remaining notes are on the crystal's structure and ground state.", "The ground state's two gaps alone don't show whether spin–orbit coupling has inverted the bands.", "Without a U, r²SCAN+rVV10 can turn an insulating oxide or halide with moments into a metal.", "The magnetic orders were compared without spin–orbit coupling, which is strong on Ir, and can change which is lowest.", "r²SCAN+rVV10 can give a metal moments that are too large, or that the real one lacks, and can choose the wrong order."], "caution": "The crystal's structure or ground state is in some doubt; see the notes after the results.", "values": {"filled_shells": {"Ir 5d": {"electrons_per_atom": 7.1, "centre_eV": -3.02, "lower_mark_eV": -5.2, "upper_mark_eV": -0.2}, "Cl 3p": {"electrons_per_atom": 5.4, "centre_eV": -2.8, "lower_mark_eV": -5.1, "upper_mark_eV": -1.1}}, "states_at_the_fermi_level_per_eV_per_atom": 0.61, "mean_states_per_eV_per_atom_in_ranges_from_the_fermi_level": {"−1.5 to 0 eV": 0.76, "−0.3 to 0 eV": 0.79, "0 to 0.3 eV": 0.41, "0 to 1.5 eV": 0.084}, "shares_at_the_fermi_level_percent": {"Ir 5d": 53, "Cl 3p": 46, "the rest": 1}, "states_at_the_fermi_level_per_eV_per_atom_of_its_element": {"Ir 5d": 2.6, "Cl 3p": 0.37}}, "structure": {"cell": {"a": 6.1, "b": 10.584, "c": 6.014, "beta": 109.66}, "sites": [["Mg", "2a", 0, 0, 0], ["Ir", "2a", 0, 0.3318, 0], ["Cl", "4c", 0.2288, 0.1751, 0.2405], ["Cl", "4c", 0.2341, 0.3345, 0.7653], ["Cl", "4c", 0.2383, 0.4862, 0.2385]], "relaxed_in": "r²SCAN+rVV10", "starting_structure": "a guess, made by putting other elements into another crystal's structure, and relaxing or resizing it with learned potentials"}, "ground_state": {"method": "r²SCAN+rVV10", "program": "our DFT code", "energy_above_hull_meV_per_atom": 0, "magnetic_order": "ferromagnetic", "kind_of_order_is_decided_in_this_method": false}, "notes_on_the_results": {"notes": ["Within 1.5 eV of the Fermi level the density of states, per eV and atom and averaged over about 0.1 eV, is highest (1.78) at −1.40 eV. It stays above half of that from −2.58 to −1.23 eV, which reaches beyond those 1.5 eV. Within 1.5 eV of the Fermi level it is lowest (0.000) at +1.40 eV.", "The remaining notes are on the crystal's structure and ground state.", "The magnetic order is undecided, since the lowest states are too close to rank with confidence."]}, "run_times": {"this_property": ["Our DFT code, r²SCAN+rVV10 single point with density of states (8 atoms, 7×7×7 k-mesh, 2,028-point k-mesh for the density of states, spin-polarised): 3.6 min on 16 vCPUs (Intel Xeon)."]}}